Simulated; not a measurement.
{"material": "I4/mmm TiAl₃(001) on Pnma BaCu₂Se₂(100)", "family": "metals on semiconductors and insulators", "design": {"substrate": "BaCu2Se2", "film": "TiAl3", "fit": 1}, "method": "One abrupt interface between two stoichiometric slabs in vacuum, at 0 K, with the film strained to the substrate. Indices are on the axes of each space group's standard setting. Each crystal was relaxed beforehand in r²SCAN+rVV10 in VASP. The learned potential PET-MAD ranked its faces and endings, and with D3 chose the arrangement, and but for magnetic metals and some other magnets set the film's thinning and inner displacements and each slab's far face, which DFT holds as they are. r²SCAN+rVV10 in our DFT code (PAW, 480 eV, dipole correction) relaxed up to 6 Å on each side of the interface, and the same atoms of each slab alone, for up to three pairs of endings. The values are those of the pair with the highest work of separation less the cost of its two cuts, which is the potential's less what the bare slabs gain in DFT. Band edges are those of the unstrained bulk crystals in HSE06, plus any spin–orbit shift from r²SCAN in VASP, lined up by the atoms' potentials in each slab's middle, and followed to the interface along any field there.", "check_against_measurements": {"summary": "The barriers were compared with published measurements on 249 pairs, whatever face was measured and with a pair's two barriers related by its measured gap, and were 0.45 eV off for electrons and 0.53 for holes (root mean square), with the largest misses on wide gaps. Their differences between two substrates under one metal beat predicting none, though for electrons only narrowly without the gaps of over 5 eV, but those between two metals on one substrate didn't: they were 0.44 eV off against 0.38, though 70% of those measured at 0.2 eV or more had the right sign. The works were compared with those of 62 pairs, mostly from liquid drops on ceramics or glass and then raised by 28% (the median by which the solid metals' calculated surface energies exceed their liquids' measured surface tensions), and were 0.76 J/m² too high on average, most of all on nitrides, SiC and diamond, and their differences were worse than predicting none (1.04 against 0.54 J/m²). The dipole is unchecked. Where two metals' barriers were calculated to differ by 0.65 eV or more, the measured difference was typically a third of that, so a ranking of metals is the calculation's, and may not hold in real contacts. The 25 electron barriers that were calculated at 0.6 eV or less, with 1.5 eV or more for holes, were 0.5 eV too low on average. About a fifth of the library was added after this comparison: most of its magnets, ordered alloys and semimetals, every crystal of over 24 atoms, and those with Pr, Nd or a noble gas. Eleven electron barriers with those metals, seven of them Cr's, were then 0.77 eV off, or 0.43 without Cr on BN, which was 2.2 eV too low. Three more were stopped unfinished.", "properties": {"electron barrier": {"bar": "missed, with an error in a change of substrate of 0.63 eV, against a bar of 0.40 and 1.31 for predicting no change", "least_change_taken_as_resolved": "0.65 eV"}, "hole barrier": {"bar": "missed, with an error in a change of substrate of 0.80 eV, against a bar of 0.40 and 1.71 for predicting no change", "least_change_taken_as_resolved": "0.8 eV"}}, "failed": {"a barrier's change between two metals on one substrate": "an error of 0.44 eV, against a bar of 0.40 and 0.38 for predicting no change", "work of separation": "an error in a change of 1.04 J/m², against a bar of 0.45 and 0.54 for predicting no change"}}, "known_limit": "Against measurements of liquid metals on crystals with a gap, this method's works of separation did worse than predicting no change. They are those of ideal, clean faces, and can be many times the measured ones, above all on diamond, SiC and nitrides.", "warnings": ["Nothing tests how far the two crystals would react in time, or whether this interface could be grown. Other faces, endings or oxygen contents can give very different values."], "caution": "Some of these results are doubtful; see the notes after them.", "substrate": {"formula": "BaCu2Se2", "space_group": "Pnma", "lattice_lengths_A": [9.511, 4.175, 10.752], "face": "(100)", "cells_in_the_ending": 1, "outer_planes_before_relaxing": "Cu₂, Se at 0.5 Å, Se at 0.9 Å, Cu₂ at 1.4 Å", "on_the_relaxed_bare_face": "each element's outermost atom lies at a depth of 0.0 Å for Cu, 0.1 Å for Se and 2.6 Å for Ba", "hse06_gap_eV": 1.69, "r2scan_rvv10_gap_without_spin_orbit_coupling_eV": 1.0, "spin_orbit_coupling_included": true, "bare_ionisation_energy_eV": 5.39, "bare_electron_affinity_eV": 3.7}, "film": {"formula": "TiAl3", "space_group": "I4/mmm", "lattice_lengths_A": [3.816, 3.816, 8.548], "face": "(001)", "cells_in_the_ending": 1, "outer_planes_before_relaxing": "TiAl, Al₂ at 2.1 Å", "on_the_relaxed_bare_face": "each element's outermost atom lies at a depth of 0.0 Å for Al and 0.1 Å for Ti", "note": "The lattice lengths are the unstrained crystal's, and the bare levels the strained film's.", "bare_work_function_eV": 4.28}, "fit": "9 cells of TiAl₃(001) on 3 of BaCu₂Se₂(100), with [100] along [011], in 134.7 Å² and 258 atoms; the film is strained by +4.5% and −1.7% in the plane and −0.6% along its normal", "values": {"electron_barrier_eV": 0.79, "hole_barrier_eV": 0.9, "work_of_separation_J_per_m2": 2.48, "shortest_distance_across_A": 2.33, "interface_dipole_eV": -0.21}, "standard_errors": {}, "definitions": {"electron_barrier_eV": "The substrate's conduction edge less the Fermi level.", "hole_barrier_eV": "The Fermi level less the substrate's valence edge.", "work_of_separation_J_per_m2": "The energy to part the interface into two relaxed slabs, with the film still strained.", "shortest_distance_across_A": "The shortest distance between an atom of the substrate and one of the film.", "interface_dipole_eV": "How far joining raises the film's levels against the substrate's, from where a common vacuum level puts them."}, "search": ["the learned potential PET-MAD, with D3's dispersion, relaxed 48 placings of 6 pairs of endings, and has a work of separation of 2.43 J/m² for this one", "BaCu₂Se₂ ends, before relaxing and in one cell of its face, in Cu₂, Se at 0.5 Å, Se at 0.9 Å, Cu₂ at 1.4 Å", "TiAl₃ ends, before relaxing and in one cell of its face, in TiAl, Al₂ at 2.1 Å"], "other_endings": ["in the same DFT with TiAl₃ ending in Al₂, TiAl at 2.1 Å, which ranks 0.64 J/m² behind: electron barrier 0.91 eV, hole barrier 0.78 eV, dipole −0.26 eV and work of separation 1.88 J/m², with a bare work function of 4.35 eV for TiAl₃ and Al–Cu nearest across (its joined cell's furthest atom, of Cu, moved 1.78 Å; less sure, for a rearranged joined cell, a rearranged bare slab and the start of a reaction or of mixing)", "in the same DFT with BaCu₂Se₂ ending in Ba, Se at 0.8 Å, Cu₂ at 1.7 Å, Se at 2.1 Å (the cut goes through a plane of Ba₂, and leaves it partly filled, with Ba) and TiAl₃ ending in Al₂, TiAl at 2.1 Å, which ranks 1.22 J/m² behind: electron barrier 1.25 eV, hole barrier 0.44 eV, dipole +1.69 eV and work of separation 1.33 J/m², with a bare ionisation energy of 3.10 eV for BaCu₂Se₂, a bare work function of 4.35 eV for TiAl₃ and Al–Cu nearest across (its joined cell's furthest atom, of Cu, moved 4.61 Å; less sure, for charge in r²SCAN's own bands, a rearranged joined cell and the start of a reaction or of mixing)"], "bonding": "shortest distance across 2.33 Å (Al–Cu, the film's atom first); contacts within 1.17 times their covalent radii and 0.7 Å of both atoms' shortest: Al–Cu 13.4 per nm² at 2.33–2.77 Å, Ti–Cu 16.3 per nm² at 2.49–3.06 Å, Ti–Se 5.9 per nm² at 2.53–3.08 Å", "structure": {"cell_A": [[4.175, 10.752, 0.0], [-12.526, 0.0, 0.0], [0.0, 0.0, 50.4]], "symbols": "Se Ba Ba Se Cu Cu Se Se Cu Cu Se Ba Ba Se Cu Cu Se Se Cu Cu Se Ba Ba Se Cu Cu Se Se Cu Cu Se Ba Ba Se Cu Cu Se Se Cu Cu Se Ba Ba Se Cu Cu Se Se Cu Cu Se Ba Ba Se Cu Cu Se Se Cu Cu Se Ba Ba Se Cu Cu Se Se Cu Cu Se Ba Ba Se Cu Cu Se Se Cu Cu Se Ba Ba Se Cu Cu Se Se Cu Cu Se Ba Ba Se Cu Cu Se Se Cu Cu Se Ba Ba Se Cu Cu Se Se Cu Cu Se Ba Ba Se Cu Cu Se Se Cu Cu Se Ba Ba Se Cu Cu Se Se Cu Cu Se Ba Ba Se Cu Cu Se Se Cu Cu Se Ba Ba Se Cu Cu Se Se Cu Cu Al Al Ti Al Al Al Ti Al Al Al Ti Al Al Al Ti Al Al Al Ti Al Al Al Ti Al Al Al Ti Al Al Al Ti Al Al Al Ti Al Al Al Ti Al Al Al Ti Al Al Al Ti Al Al Al Ti Al Al Al Ti Al Al Al Ti Al Al Al Ti Al Al Al Ti Al Al Al Ti Al Al Al Ti Al Al Al Ti Al Al Al Ti Al Al Al Ti Al Al Al Ti Al Al Al Ti Al Al Al Ti Al Al Al Ti Al Al Al Ti Al", "substrate_atoms": 150, "positions_from_the_learned_potential_A": [[-5.22, 4.97, 7.63], [-7.31, 7.09, 8.47], [-5.22, 2.05, 8.74], [-7.31, 10.36, 9.2], [-5.23, 4.95, 10.06], [-5.22, 9.57, 10.26], [-7.31, 3.57, 10.77], [-5.22, 7.22, 11.09], [-7.31, 1.12, 11.35], [-7.31, 5.89, 11.66], [-5.22, 0.39, 12.36], [-7.31, 8.85, 13.18], [-5.22, 3.47, 13.34], [-7.31, 5.8, 14.12], [-5.22, 0.47, 14.9], [-5.22, 6.57, 15.11], [-7.31, 1.82, 15.43], [-5.22, 8.93, 15.84], [-7.31, 4.18, 16.16], [-7.31, 10.29, 16.37], [-5.22, 4.96, 17.15], [-7.31, 7.28, 17.93], [-5.22, 1.91, 18.09], [-7.31, 10.33, 18.88], [-5.22, 4.91, 19.65], [-5.22, 9.55, 19.87], [-7.31, 3.55, 20.18], [-5.22, 7.2, 20.6], [-7.31, 1.2, 20.91], [-7.31, 5.84, 21.13], [-5.22, 0.42, 21.9], [-7.31, 8.85, 22.69], [-5.22, 3.47, 22.85], [-7.31, 5.8, 23.63], [-5.22, 0.47, 24.41], [-5.22, 6.57, 24.62], [-7.31, 1.82, 24.94], [-5.22, 8.93, 25.35], [-7.28, 4.2, 25.7], [-7.32, 10.28, 25.84], [-5.17, 4.97, 26.67], [-7.35, 7.29, 27.33], [-5.28, 1.81, 27.53], [-7.26, 10.37, 28.34], [-4.85, 4.94, 29.32], [-5.5, 10.11, 30.13], [-7.03, 3.85, 29.57], [-5.28, 7.39, 29.72], [-7.14, 1.74, 30.58], [-7.2, 6.12, 30.55], [-1.04, 4.97, 7.63], [-3.13, 7.09, 8.47], [-1.04, 2.05, 8.74], [-3.13, 10.36, 9.2], [-1.06, 4.95, 10.06], [-1.04, 9.57, 10.26], [-3.13, 3.57, 10.77], [-1.04, 7.22, 11.09], [-3.13, 1.12, 11.35], [-3.14, 5.89, 11.66], [-1.05, 0.39, 12.36], [-3.13, 8.85, 13.18], [-1.04, 3.47, 13.34], [-3.13, 5.8, 14.12], [-1.04, 0.47, 14.9], [-1.04, 6.57, 15.11], [-3.13, 1.82, 15.43], [-1.04, 8.93, 15.84], [-3.13, 4.18, 16.16], [-3.13, 10.29, 16.37], [-1.04, 4.96, 17.15], [-3.13, 7.28, 17.93], [-1.04, 1.91, 18.09], [-3.13, 10.33, 18.88], [-1.04, 4.91, 19.65], [-1.04, 9.55, 19.87], [-3.13, 3.55, 20.18], [-1.04, 7.2, 20.6], [-3.13, 1.2, 20.91], [-3.13, 5.84, 21.13], [-1.04, 0.42, 21.9], [-3.13, 8.85, 22.69], [-1.04, 3.47, 22.85], [-3.13, 5.8, 23.63], [-1.04, 0.47, 24.41], [-1.04, 6.57, 24.62], [-3.13, 1.82, 24.94], [-1.04, 8.93, 25.35], [-3.12, 4.14, 25.67], [-3.14, 10.22, 25.57], [-1.05, 4.93, 26.61], [-3.1, 7.33, 27.31], [-1.03, 1.9, 27.74], [-3.36, 10.57, 29.04], [-1.84, 4.55, 30.59], [-1.6, 10.29, 30.57], [-3.29, 3.05, 29.62], [-1.07, 6.93, 29.79], [-3.49, 0.72, 30.5], [-3.27, 6.59, 30.65], [-9.4, 4.97, 7.63], [1.04, 7.09, 8.47], [-9.4, 2.05, 8.74], [1.04, 10.36, 9.2], [-9.41, 4.95, 10.06], [3.13, 9.57, 10.26], [1.04, 3.57, 10.77], [-9.39, 7.22, 11.09], [-11.48, 1.12, 11.35], [1.04, 5.89, 11.66], [-9.4, 0.39, 12.36], [1.04, 8.85, 13.18], [-9.39, 3.47, 13.34], [1.04, 5.8, 14.12], [-9.39, 0.47, 14.9], [-9.39, 6.57, 15.11], [-11.48, 1.82, 15.43], [3.13, 8.93, 15.84], [1.04, 4.18, 16.16], [1.04, 10.29, 16.37], [-9.39, 4.96, 17.15], [1.04, 7.28, 17.93], [-9.39, 1.91, 18.09], [1.04, 10.33, 18.88], [-9.39, 4.91, 19.65], [3.13, 9.55, 19.87], [1.04, 3.55, 20.18], [-9.39, 7.2, 20.6], [-11.48, 1.2, 20.91], [1.04, 5.84, 21.13], [-9.39, 0.42, 21.9], [1.04, 8.85, 22.69], [-9.39, 3.47, 22.85], [1.04, 5.8, 23.63], [-9.39, 0.47, 24.41], [-9.39, 6.57, 24.62], [-11.48, 1.82, 24.94], [3.13, 8.93, 25.35], [1.03, 4.14, 25.68], [1.09, 10.29, 25.9], [-9.4, 4.92, 26.69], [1.03, 7.21, 27.36], [-9.39, 1.88, 27.56], [0.89, 10.2, 28.43], [-9.23, 4.79, 29.16], [2.06, 9.32, 30.4], [-10.89, 3.23, 30.2], [-9.47, 7.03, 30.08], [-8.01, 10.23, 30.56], [0.57, 5.4, 30.56], [-2.0, 4.36, 42.77], [-0.85, 1.97, 42.77], [-2.7, 2.56, 40.75], [-0.15, 3.76, 40.69], [-0.84, 1.97, 38.61], [-2.0, 4.36, 38.62], [-0.16, 3.75, 36.5], [-2.71, 2.55, 36.5], [-2.01, 4.36, 34.42], [-0.86, 1.96, 34.35], [-10.01, 4.98, 32.2], [-0.19, 3.79, 32.36], [-5.72, 5.55, 42.77], [-4.56, 3.16, 42.77], [-6.41, 3.76, 40.75], [-3.86, 4.95, 40.69], [-4.55, 3.16, 38.61], [-5.71, 5.55, 38.62], [-3.86, 4.94, 36.51], [-6.42, 3.74, 36.52], [-5.62, 5.55, 34.48], [-4.58, 3.12, 34.36], [-1.25, 6.22, 32.34], [-3.83, 4.99, 32.43], [-9.43, 6.75, 42.77], [-8.27, 4.36, 42.77], [-10.12, 4.95, 40.75], [-7.57, 6.15, 40.69], [-8.26, 4.36, 38.61], [-9.42, 6.75, 38.62], [-7.57, 6.14, 36.49], [-10.14, 4.94, 36.53], [-9.5, 6.74, 34.44], [-8.33, 4.26, 34.44], [-5.11, 7.36, 32.27], [-7.52, 6.11, 32.85], [-3.4, 0.77, 42.77], [1.94, 9.14, 42.77], [0.08, 9.73, 40.75], [-1.54, 0.18, 40.69], [1.94, 9.14, 38.61], [-3.39, 0.77, 38.62], [-1.53, 0.19, 36.51], [0.1, 9.74, 36.5], [-3.38, 0.78, 34.38], [1.98, 9.18, 34.39], [-11.46, 1.43, 32.18], [-1.49, 0.2, 32.14], [-7.11, 1.97, 42.77], [-1.77, 10.33, 42.77], [-7.8, 0.18, 40.75], [-5.25, 1.37, 40.69], [-1.77, 10.33, 38.61], [-7.1, 1.97, 38.62], [-5.25, 1.37, 36.51], [-7.8, 0.18, 36.51], [-7.1, 1.94, 34.38], [-1.75, 10.34, 34.39], [-2.71, 2.6, 32.21], [-5.26, 1.34, 32.26], [-10.82, 3.16, 42.77], [-9.66, 0.77, 42.77], [-11.51, 1.37, 40.75], [-8.96, 2.57, 40.69], [-9.66, 0.77, 38.61], [-10.81, 3.16, 38.62], [-8.97, 2.55, 36.5], [-11.52, 1.37, 36.5], [-10.84, 3.15, 34.34], [-9.66, 0.77, 34.38], [-6.45, 3.78, 32.17], [-8.9, 2.51, 32.3], [-0.61, 7.94, 42.77], [0.55, 5.55, 42.77], [-1.31, 6.15, 40.75], [1.24, 7.34, 40.69], [0.55, 5.55, 38.61], [-0.61, 7.94, 38.62], [1.25, 7.34, 36.51], [-1.3, 6.15, 36.52], [-0.59, 7.95, 34.41], [0.55, 5.53, 34.42], [-8.77, 8.41, 32.26], [1.25, 7.31, 32.36], [-4.32, 9.13, 42.77], [-3.17, 6.75, 42.77], [-5.02, 7.34, 40.75], [-2.47, 8.54, 40.69], [-3.16, 6.75, 38.61], [-4.32, 9.13, 38.62], [-2.45, 8.55, 36.51], [-5.0, 7.36, 36.55], [-4.31, 9.14, 34.39], [-3.14, 6.77, 34.44], [0.13, 9.7, 32.34], [-2.47, 8.52, 32.31], [-8.04, 10.33, 42.77], [-6.88, 7.94, 42.77], [-8.73, 8.54, 40.75], [-6.18, 9.73, 40.69], [-6.87, 7.94, 38.61], [-8.03, 10.33, 38.62], [-6.17, 9.75, 36.51], [-8.73, 8.55, 36.52], [-8.07, 10.36, 34.38], [-6.84, 8.01, 34.47], [-7.88, 0.07, 32.24], [-6.27, 9.74, 32.4]], "relaxed_positions_A": [[-5.22, 4.97, 7.63], [-7.31, 7.09, 8.47], [-5.22, 2.05, 8.74], [-7.31, 10.36, 9.2], [-5.23, 4.95, 10.06], [-5.22, 9.57, 10.26], [-7.31, 3.57, 10.77], [-5.22, 7.22, 11.09], [-7.31, 1.12, 11.35], [-7.31, 5.89, 11.66], [-5.22, 0.39, 12.36], [-7.31, 8.85, 13.18], [-5.22, 3.47, 13.34], [-7.31, 5.8, 14.12], [-5.22, 0.47, 14.9], [-5.22, 6.57, 15.11], [-7.31, 1.82, 15.43], [-5.22, 8.93, 15.84], [-7.31, 4.18, 16.16], [-7.31, 10.29, 16.37], [-5.22, 4.96, 17.15], [-7.31, 7.28, 17.93], [-5.22, 1.91, 18.09], [-7.31, 10.33, 18.88], [-5.22, 4.91, 19.65], [-5.22, 9.55, 19.87], [-7.31, 3.55, 20.18], [-5.22, 7.2, 20.6], [-7.31, 1.2, 20.91], [-7.31, 5.84, 21.13], [-5.22, 0.42, 21.9], [-7.31, 8.85, 22.69], [-5.22, 3.47, 22.85], [-7.31, 5.8, 23.63], [-5.22, 0.47, 24.41], [-5.22, 6.57, 24.62], [-7.31, 1.82, 24.94], [-5.22, 8.93, 25.35], [-7.32, 4.2, 25.66], [-7.32, 10.31, 25.88], [-5.22, 4.95, 26.55], [-7.31, 7.28, 27.36], [-5.29, 1.84, 27.56], [-7.13, 10.36, 28.37], [-4.77, 4.85, 30.34], [-5.46, 10.99, 30.39], [-6.94, 3.87, 29.62], [-5.25, 7.32, 29.77], [-7.29, 1.73, 30.59], [-7.24, 6.12, 30.63], [-1.04, 4.97, 7.63], [-3.13, 7.09, 8.47], [-1.04, 2.05, 8.74], [-3.13, 10.36, 9.2], [-1.06, 4.95, 10.06], [-1.04, 9.57, 10.26], [-3.13, 3.57, 10.77], [-1.04, 7.22, 11.09], [-3.13, 1.12, 11.35], [-3.14, 5.89, 11.66], [-1.05, 0.39, 12.36], [-3.13, 8.85, 13.18], [-1.04, 3.47, 13.34], [-3.13, 5.8, 14.12], [-1.04, 0.47, 14.9], [-1.04, 6.57, 15.11], [-3.13, 1.82, 15.43], [-1.04, 8.93, 15.84], [-3.13, 4.18, 16.16], [-3.13, 10.29, 16.37], [-1.04, 4.96, 17.15], [-3.13, 7.28, 17.93], [-1.04, 1.91, 18.09], [-3.13, 10.33, 18.88], [-1.04, 4.91, 19.65], [-1.04, 9.55, 19.87], [-3.13, 3.55, 20.18], [-1.04, 7.2, 20.6], [-3.13, 1.2, 20.91], [-3.13, 5.84, 21.13], [-1.04, 0.42, 21.9], [-3.13, 8.85, 22.69], [-1.04, 3.47, 22.85], [-3.13, 5.8, 23.63], [-1.04, 0.47, 24.41], [-1.04, 6.57, 24.62], [-3.13, 1.82, 24.94], [-1.04, 8.93, 25.35], [-3.13, 4.11, 25.72], [-3.14, 10.23, 25.59], [-1.04, 4.9, 26.56], [-3.14, 7.24, 27.32], [-0.97, 1.86, 27.78], [-3.37, 10.56, 29.0], [-1.89, 4.59, 30.63], [-1.69, 10.31, 30.63], [-3.24, 3.03, 29.59], [-1.09, 6.84, 29.73], [-3.53, 0.71, 30.51], [-3.18, 6.77, 30.79], [-9.4, 4.97, 7.63], [1.04, 7.09, 8.47], [-9.4, 2.05, 8.74], [1.04, 10.36, 9.2], [-9.41, 4.95, 10.06], [3.13, 9.57, 10.26], [1.04, 3.57, 10.77], [-9.39, 7.22, 11.09], [-11.48, 1.12, 11.35], [1.04, 5.89, 11.66], [-9.4, 0.39, 12.36], [1.04, 8.85, 13.18], [-9.39, 3.47, 13.34], [1.04, 5.8, 14.12], [-9.39, 0.47, 14.9], [-9.39, 6.57, 15.11], [-11.48, 1.82, 15.43], [3.13, 8.93, 15.84], [1.04, 4.18, 16.16], [1.04, 10.29, 16.37], [-9.39, 4.96, 17.15], [1.04, 7.28, 17.93], [-9.39, 1.91, 18.09], [1.04, 10.33, 18.88], [-9.39, 4.91, 19.65], [3.13, 9.55, 19.87], [1.04, 3.55, 20.18], [-9.39, 7.2, 20.6], [-11.48, 1.2, 20.91], [1.04, 5.84, 21.13], [-9.39, 0.42, 21.9], [1.04, 8.85, 22.69], [-9.39, 3.47, 22.85], [1.04, 5.8, 23.63], [-9.39, 0.47, 24.41], [-9.39, 6.57, 24.62], [-11.48, 1.82, 24.94], [3.13, 8.93, 25.35], [1.07, 4.15, 25.7], [1.1, 10.32, 25.91], [-9.39, 4.93, 26.74], [1.02, 7.22, 27.38], [-9.36, 1.91, 27.5], [0.91, 10.21, 28.43], [-9.22, 4.78, 29.33], [2.09, 9.38, 30.39], [-10.94, 3.21, 30.17], [-9.46, 7.07, 30.1], [-7.99, 10.24, 30.52], [0.58, 5.44, 30.65], [-2.02, 4.35, 42.86], [-0.86, 1.96, 42.86], [-2.71, 2.56, 40.84], [-0.16, 3.76, 40.78], [-0.86, 1.96, 38.71], [-2.01, 4.35, 38.71], [-0.16, 3.74, 36.59], [-2.71, 2.56, 36.57], [-1.99, 4.35, 34.5], [-0.85, 1.96, 34.42], [-10.03, 4.95, 32.26], [-0.21, 3.79, 32.38], [-5.73, 5.55, 42.86], [-4.57, 3.16, 42.86], [-6.42, 3.76, 40.84], [-3.87, 4.95, 40.78], [-4.57, 3.16, 38.71], [-5.72, 5.55, 38.71], [-3.87, 4.94, 36.6], [-6.44, 3.74, 36.6], [-5.66, 5.54, 34.56], [-4.59, 3.12, 34.44], [-1.22, 6.23, 32.43], [-3.8, 5.02, 32.59], [-9.44, 6.74, 42.86], [-8.28, 4.35, 42.86], [-10.14, 4.95, 40.84], [-7.59, 6.15, 40.78], [-8.28, 4.35, 38.71], [-9.44, 6.74, 38.71], [-7.59, 6.14, 36.59], [-10.15, 4.94, 36.6], [-9.51, 6.74, 34.51], [-8.35, 4.27, 34.52], [-5.15, 7.28, 32.3], [-7.55, 6.11, 32.94], [-3.41, 0.77, 42.86], [1.92, 9.13, 42.86], [0.07, 9.73, 40.84], [-1.55, 0.17, 40.78], [1.93, 9.13, 38.71], [-3.4, 0.77, 38.71], [-1.54, 0.19, 36.58], [0.09, 9.74, 36.57], [-3.38, 0.79, 34.43], [1.96, 9.18, 34.45], [-11.47, 1.42, 32.23], [-1.49, 0.2, 32.18], [-7.12, 1.96, 42.86], [-1.79, 10.33, 42.86], [-7.82, 0.17, 40.84], [-5.27, 1.37, 40.78], [-1.78, 10.33, 38.71], [-7.12, 1.96, 38.71], [-5.26, 1.37, 36.59], [-7.81, 0.17, 36.58], [-7.12, 1.94, 34.46], [-1.75, 10.35, 34.46], [-2.75, 2.61, 32.2], [-5.3, 1.33, 32.3], [-10.83, 3.16, 42.86], [-9.68, 0.77, 42.86], [-11.53, 1.37, 40.84], [-8.98, 2.56, 40.78], [-9.67, 0.77, 38.71], [-10.83, 3.16, 38.71], [-8.99, 2.55, 36.58], [-11.53, 1.36, 36.57], [-10.86, 3.15, 34.42], [-9.7, 0.75, 34.45], [-6.49, 3.77, 32.22], [-8.94, 2.49, 32.38], [-0.63, 7.94, 42.86], [0.53, 5.55, 42.86], [-1.32, 6.15, 40.84], [1.23, 7.34, 40.78], [0.54, 5.55, 38.71], [-0.62, 7.94, 38.71], [1.24, 7.35, 36.6], [-1.3, 6.15, 36.61], [-0.58, 7.96, 34.48], [0.53, 5.53, 34.5], [-8.78, 8.43, 32.31], [1.25, 7.31, 32.42], [-4.34, 9.13, 42.86], [-3.18, 6.74, 42.86], [-5.03, 7.34, 40.84], [-2.48, 8.54, 40.78], [-3.17, 6.74, 38.71], [-4.33, 9.13, 38.71], [-2.47, 8.54, 36.6], [-5.02, 7.35, 36.62], [-4.33, 9.13, 34.46], [-3.14, 6.76, 34.53], [0.13, 9.72, 32.37], [-2.48, 8.54, 32.44], [-8.05, 10.33, 42.86], [-6.89, 7.94, 42.86], [-8.74, 8.54, 40.84], [-6.19, 9.73, 40.78], [-6.89, 7.94, 38.71], [-8.04, 10.33, 38.71], [-6.19, 9.73, 36.59], [-8.75, 8.55, 36.59], [-8.08, 10.35, 34.43], [-6.86, 8.01, 34.54], [-7.87, 0.1, 32.37], [-6.27, 9.72, 32.37]], "largest_force_eV_per_A": 0.039}, "notes_on_the_results": {"warnings": ["The joined cell has rearranged, moving an atom of Cu in BaCu₂Se₂ by 1.8 Å, and another search could end elsewhere.", "The crystals have begun to react or mix, and the values include that. These atoms have lost at least half of their shortest bonds to their own crystal, and are bonded to the other: 2 Cu of BaCu₂Se₂ (from Se to Al) and 1 Se of BaCu₂Se₂ (from Cu to Ti).", "Alone, the slab of BaCu₂Se₂ has rearranged, moving an atom of Cu by 3.6 Å. Its bare levels are that slab's, and the work is measured against it."]}, "run_times": ["structure search with the learned potential PET-MAD and D3 (258 atoms): 815 s on 16 vCPUs (AMD EPYC).", "r²SCAN+rVV10 potentials and edges of a bulk crystal in our DFT code (20 atoms): 10 s on 16 vCPUs (AMD EPYC).", "HSE06 band edges of a bulk crystal in our DFT code (20 atoms): 23 s on 60 vCPUs (AMD EPYC).", "r²SCAN+rVV10 relaxation of a slab in our DFT code, 7 runs (108 to 258 atoms): 51 to 2,192 s each on 16 vCPUs (AMD EPYC).", "r²SCAN+rVV10 single point of a slab in our DFT code, 5 runs (150 to 258 atoms): 291 to 942 s each on 60 vCPUs (AMD EPYC, Intel Xeon).", "r²SCAN+rVV10 single point of a slab in our DFT code, 2 runs (108 atoms): 116 to 180 s each on 16 vCPUs (AMD EPYC, Intel Xeon)."]}